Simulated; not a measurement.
{"formula": "Pt3V2Se8", "space_group": "Pbam", "property": "Bader charges", "method": {"name": "r²SCAN, with Bader's analysis of the density", "program": "our DFT code", "known_error": "In our tests on over 100 crystals, our DFT code's and VASP's mean charges of an element differed by 0.01 e in the median, and by about 0.3 e at most, in perchlorates, where our DFT code's match a calculation with all the electrons."}, "notes": ["Sites are numbered by element in the order of the structure's list, and are given only where an element's atoms differ by 0.05 e or more.", "A Bader charge is not an oxidation state: in a salt it's usually smaller, and in an alloy it also counts how the atoms share the space.", "Our own script averages the atoms' charges, and gives any maximum of the density on a bond between two like atoms of a non-metal or metalloid to those atoms.", "The values leave out spin–orbit coupling."], "caution": "The crystal's structure or ground state is in some doubt; see the notes after the results.", "values": {"mean_charges_e": {"Pt": -0.04, "V": 1.43, "Se": -0.34}, "charges_of_unlike_sites_e": {"Se1": -0.42, "Se2": -0.48, "Se3": -0.24, "Se4": -0.24}, "mean_basin_volumes_Å3": {"Pt": 19.9, "V": 9.5, "Se": 25.9}}, "structure": {"cell": {"a": 10.767, "b": 14.961, "c": 3.55}, "sites": [["Pt", "2a", 0, 0, 0], ["Pt", "4g", 0.135, 0.276, 0], ["V", "4h", 0.2056, 0.8726, 0.5], ["Se", "4g", 0.0408, 0.8407, 0], ["Se", "4g", 0.2262, 0.994, 0], ["Se", "4h", 0.0652, 0.3777, 0.5], ["Se", "4h", 0.2376, 0.709, 0.5]], "relaxed_in": "r²SCAN", "starting_structure": "a guess, made by putting other elements into another crystal's structure, and relaxing or resizing it with learned potentials"}, "ground_state": {"method": "r²SCAN", "program": "our DFT code", "energy_above_hull_meV_per_atom": 56, "magnetic_order": "none"}, "notes_on_the_results": {"notes": ["The remaining notes are on the crystal's structure and ground state.", "In r²SCAN, a gap as narrow as this crystal's is often half the real one, or less."]}, "run_times": {"this_property": ["Our DFT code, r²SCAN single point with Bader charges (26 atoms, 72 k-points): 28 s on 16 vCPUs (AMD EPYC)."]}}